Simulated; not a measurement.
{"formula": "Sn(SO3)2", "space_group": "P2_1/c", "property": "elastic stiffness", "method": {"name": "r²SCAN, from the stresses under small strains with the atoms relaxed, at 0 K", "program": "dft", "known_error": "In our tests of r²SCAN on semiconductors and insulators without moments, the bulk modulus was typically 6% from the measured one (167 crystals), and the shear modulus 4%, mostly too high (57)."}, "notes": ["The values leave out spin–orbit coupling.", "The remaining notes are on the crystal's structure and ground state.", "The gap in r²SCAN is typically 20 to 30% too narrow, by our tests."], "caution": "Some of these results are doubtful; see the notes after them.", "values": {"bulk_modulus_GPa": null, "shear_modulus_GPa": null, "young_modulus_GPa": null, "poisson_ratio": null, "elastically_stable": null, "elastic_constants_GPa": null, "density_g_per_cm3": 3.59}, "structure": {"cell": {"a": 4.734, "b": 8.421, "c": 7.083, "beta": 114}, "sites": [["Sn", "2a", 0, 0, 0], ["S", "4e", 0.3432, 0.1589, 0.7092], ["O", "4e", 0.0859, 0.0769, 0.7522], ["O", "4e", 0.2746, 0.1619, 0.2107], ["O", "4e", 0.3693, 0.6511, 0.581]], "relaxed_in": "r²SCAN", "starting_structure": "a guess, made by putting other elements into another crystal's structure, and relaxing or resizing it with learned potentials"}, "ground_state": {"method": "r²SCAN", "program": "dft", "energy_above_hull_meV_per_atom": 53, "magnetic_order": "none"}, "notes_on_the_results": {"notes": ["A strain of about 1% moves atoms by up to 0.25 Å, too far for the stresses to be taken as linear in it, so there are no reliable elastic constants. The crystal is very soft along that motion, or unstable. Atoms of the site O1, counting that element's sites in the structure's order, move furthest, one of them roughly along [1−10], under the strain ε₅ = −1.5%, ε₆ = +1.5% (x along a and y in the plane of a and b).", "A linear fit to the stresses all the same gives, in GPa, C₁₁ = 103, C₁₂ = 52.8, C₁₃ = 28.7, C₂₂ = 123, C₂₃ = 57.3, C₃₃ = 57.5, C₄₄ = 49.0, C₅₅ = 12.0, C₆₆ = 3.3, C₁₅ = 23.0, C₂₅ = 25.1, C₃₅ = 11.6, C₄₆ = 45.0 (atoms relaxed under strains of about 1%, x along a and y in the plane of a and b). By those the crystal would be mechanically unstable, but such a fit can't show that it is. These numbers may be far off, and don't count as results."]}, "run_times": {"this_property": ["r²SCAN relaxation in a fixed cell for the elastic constants, 8 runs (18 atoms, 72 k-points): from 12 s (6 steps) to 35 s (11 steps) on 16 vCPUs (AMD EPYC), summing to 2.8 min."]}}